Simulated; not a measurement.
{"material": "amorphous Si₈₂Ta₁₂Y₆ oxynitride with 25% N", "family": "silicate, aluminate and oxynitride glasses", "design": {"Al": 0, "Mg": 0, "Sr": 0, "La": 0, "Y": 6, "Sc": 0, "Ta": 12, "Ti": 0, "nitrogen": 25}, "nominal_atomic_percent": {"Si": 29.24, "Ta": 4.28, "Y": 2.14, "O": 48.26, "N": 16.09}, "method": "One small cell of this glass, which a learned potential quenched from the melt. r²SCAN in the DFT code relaxed the atoms without spin, in a cell whose volume the potential had set, and HSE06 was run on the result. A gap lies between a cell's highest filled and lowest empty levels at Γ, so tail and defect states count. The formation energy is from the elements' crystals and O₂ and N₂ molecules, with no correction. The quench is many orders of magnitude faster than any real melt's, and the glass has no hydrogen or pores, so a deposited film may be denser or lighter. This composition may crystallise, unmix or lose nitrogen when it is really melted.", "check_against_measurements": "None of these values has been checked against measurements.", "atoms_in_the_cell": {"N": 13, "O": 39, "Si": 24, "Ta": 3, "Y": 2}, "shows_crystalline_order": false, "formation_energy_ev_per_atom": -2.37, "r2scan_gap_ev": 2.591, "hse06_gap_ev": 3.584, "relaxation": {"converged": true, "steps": 9, "energy_change_ev": -0.207, "largest_force_left_ev_per_angstrom": 0.036}, "structure_from_the_learned_potential": {"cubic_cell_side_angstrom": 10.406, "positions_angstrom": {"N": [[8.256, 1.261, 0.947], [3.854, 4.263, 6.538], [5.475, 2.514, 1.103], [5.18, 8.878, 10.179], [4.796, 6.532, 8.293], [2.271, 1.3, 3.055], [3.991, 3.527, 9.227], [3.166, 6.946, 5.82], [0.663, 8.135, 3.541], [3.722, 9.431, 4.273], [1.647, 0.039, 5.395], [0.964, 2.828, 5.169], [2.489, 5.808, 8.283]], "O": [[1.86, 6.063, 2.193], [1.629, 8.386, 9.761], [0.236, 4.76, 7.086], [0.531, 5.36, 4.521], [9.969, 1.648, 3.143], [3.049, 8.771, 7.758], [0.296, 5.816, 9.586], [9.689, 8.042, 8.698], [2.502, 0.642, 9.295], [2.828, 2.281, 0.553], [6.165, 8.723, 7.623], [5.748, 2.248, 6.74], [7.601, 7.369, 5.784], [7.504, 4.602, 1.476], [7.232, 7.478, 9.761], [9.778, 5.421, 2.193], [8.599, 9.49, 6.771], [7.018, 2.213, 3.593], [3.164, 9.97, 1.26], [0.525, 8.091, 6.349], [3.856, 1.768, 5.047], [6.441, 9.677, 5.112], [2.878, 1.986, 7.367], [8.828, 3.872, 5.456], [3.805, 5.345, 3.738], [7.6, 5.56, 3.844], [5.671, 5.563, 5.537], [9.207, 9.684, 2.233], [10.193, 7.788, 0.871], [1.326, 3.31, 8.906], [8.289, 7.416, 2.305], [3.978, 7.417, 1.828], [5.768, 7.506, 3.918], [1.193, 3.647, 2.599], [3.946, 4.814, 1.201], [0.662, 10.058, 7.937], [5.59, 9.446, 2.342], [9.579, 1.474, 6.743], [0.688, 0.725, 0.964]], "Si": [[7.155, 8.823, 6.37], [0.762, 5.165, 2.923], [2.674, 2.339, 9.074], [3.988, 4.922, 8.201], [5.348, 9.071, 3.977], [5.828, 7.796, 9.008], [9.983, 8.88, 7.366], [1.072, 4.909, 8.458], [9.858, 8.174, 2.386], [1.001, 2.348, 3.525], [2.273, 0.902, 1.404], [9.647, 0.807, 1.765], [10.37, 4.224, 5.577], [3.461, 5.937, 2.246], [4.206, 3.362, 0.527], [2.998, 0.542, 4.403], [0.286, 7.424, 9.824], [4.378, 8.886, 1.21], [2.058, 9.586, 8.769], [3.307, 7.152, 7.534], [8.226, 5.734, 2.384], [4.044, 5.532, 5.348], [4.224, 2.584, 6.409], [6.702, 6.492, 4.773]], "Ta": [[1.845, 8.408, 4.951], [0.974, 1.413, 6.543], [7.156, 2.654, 1.796]], "Y": [[7.329, 9.107, 0.782], [7.644, 2.144, 5.654]]}}, "structure_relaxed_by_dft": {"cubic_cell_side_angstrom": 10.406, "positions_angstrom": {"N": [[8.263, 1.242, 0.967], [3.843, 4.255, 6.539], [5.488, 2.441, 1.096], [5.158, 8.841, 10.198], [4.788, 6.537, 8.303], [2.289, 1.332, 3.055], [4.025, 3.53, 9.235], [3.146, 6.95, 5.811], [0.702, 8.117, 3.5], [3.688, 9.442, 4.299], [1.621, 0.069, 5.383], [1.007, 2.842, 5.184], [2.479, 5.793, 8.268]], "O": [[1.891, 6.017, 2.171], [1.609, 8.351, 9.732], [0.216, 4.734, 7.119], [0.662, 5.361, 4.567], [9.972, 1.62, 3.182], [2.991, 8.768, 7.718], [0.317, 5.767, 9.622], [9.708, 7.942, 8.629], [2.479, 0.614, 9.28], [2.847, 2.258, 0.52], [6.109, 8.723, 7.599], [5.794, 2.29, 6.742], [7.59, 7.397, 5.764], [7.581, 4.602, 1.446], [7.256, 7.557, 9.706], [9.787, 5.532, 2.322], [8.544, 9.495, 6.824], [7.084, 2.295, 3.557], [3.132, 9.941, 1.293], [0.456, 8.133, 6.273], [3.898, 1.777, 5.055], [6.423, 9.703, 5.109], [2.958, 1.954, 7.386], [8.887, 3.908, 5.374], [3.824, 5.328, 3.751], [7.5, 5.562, 3.812], [5.662, 5.593, 5.591], [9.224, 9.667, 2.273], [10.152, 7.79, 0.834], [1.353, 3.265, 8.877], [8.251, 7.436, 2.305], [3.979, 7.399, 1.853], [5.706, 7.524, 3.966], [1.101, 3.637, 2.591], [4.013, 4.791, 1.218], [0.61, 10.053, 7.942], [5.554, 9.456, 2.359], [9.588, 1.493, 6.677], [0.695, 0.714, 1.0]], "Si": [[7.118, 8.833, 6.363], [0.788, 5.172, 2.957], [2.727, 2.318, 9.074], [3.985, 4.924, 8.198], [5.314, 9.088, 3.991], [5.823, 7.807, 8.994], [9.948, 8.886, 7.357], [1.08, 4.877, 8.471], [9.844, 8.153, 2.375], [0.993, 2.343, 3.541], [2.273, 0.89, 1.417], [9.645, 0.792, 1.796], [0.006, 4.254, 5.59], [3.496, 5.91, 2.259], [4.254, 3.344, 0.533], [3.015, 0.578, 4.414], [0.275, 7.383, 9.805], [4.362, 8.871, 1.229], [2.008, 9.568, 8.746], [3.295, 7.149, 7.536], [8.205, 5.75, 2.388], [4.04, 5.531, 5.362], [4.263, 2.586, 6.422], [6.668, 6.51, 4.782]], "Ta": [[1.831, 8.393, 4.95], [0.98, 1.439, 6.531], [7.181, 2.675, 1.76]], "Y": [[7.305, 9.151, 0.76], [7.662, 2.204, 5.62]]}}, "run_times": ["a learned potential's quench at 7 K/ps in LAMMPS, 4 melts to a run, 4 runs (398 to 401 atoms): 4,101 to 5,139 s each on 4 vCPUs (AMD EPYC).", "a learned potential's quench of 6 small cells in LAMMPS (81 atoms): 330 s on 4 vCPUs (AMD EPYC).", "r²SCAN relaxation, 6 runs (79 to 81 atoms): 27 to 188 s each on 16 vCPUs (AMD EPYC, Intel Xeon).", "r²SCAN single point, 6 runs (79 to 81 atoms): 6 to 13 s each on 16 vCPUs (AMD EPYC, Intel Xeon).", "HSE06 single point, 6 runs (79 to 81 atoms): 12 to 26 s each on 16 vCPUs (AMD EPYC)."]}